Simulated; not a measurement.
{"material": "P2₁/c Pd₇Se₂(100) on R-3m CsICl₂(01-12)", "family": "metals on semiconductors and insulators", "design": {"substrate": "CsICl2", "film": "Pd7Se2", "fit": 1}, "method": "One abrupt interface between two stoichiometric slabs in vacuum, at 0 K, with the film strained to the substrate. Indices are on the axes of each space group's standard setting. Each crystal was relaxed beforehand in r²SCAN+rVV10 in VASP. The learned potential PET-MAD ranked its faces and endings, and with D3 chose the arrangement, and but for magnetic metals and some other magnets set the film's thinning and inner displacements and each slab's far face, which DFT holds as they are. r²SCAN+rVV10 in our DFT code (PAW, 480 eV, dipole correction) relaxed up to 6 Å on each side of the interface, and the same atoms of each slab alone, for up to three pairs of endings. The values are those of the pair with the highest work of separation less the cost of its two cuts, which is the potential's less what the bare slabs gain in DFT. Band edges are those of the unstrained bulk crystals in HSE06, plus any spin–orbit shift from r²SCAN in VASP, lined up by the atoms' potentials in each slab's middle, and followed to the interface along any field there.", "check_against_measurements": {"summary": "The barriers were compared with published measurements on 249 pairs, whatever face was measured and with a pair's two barriers related by its measured gap, and were 0.45 eV off for electrons and 0.53 for holes (root mean square), with the largest misses on wide gaps. Their differences between two substrates under one metal beat predicting none, though for electrons only narrowly without the gaps of over 5 eV, but those between two metals on one substrate didn't: they were 0.44 eV off against 0.38, though 70% of those measured at 0.2 eV or more had the right sign. The works were compared with those of 62 pairs, mostly from liquid drops on ceramics or glass and then raised by 28% (the median by which the solid metals' calculated surface energies exceed their liquids' measured surface tensions), and were 0.76 J/m² too high on average, most of all on nitrides, SiC and diamond, and their differences were worse than predicting none (1.04 against 0.54 J/m²). The dipole is unchecked. Where two metals' barriers were calculated to differ by 0.65 eV or more, the measured difference was typically a third of that, so a ranking of metals is the calculation's, and may not hold in real contacts. The 25 electron barriers that were calculated at 0.6 eV or less, with 1.5 eV or more for holes, were 0.5 eV too low on average. About a fifth of the library was added after this comparison: most of its magnets, ordered alloys and semimetals, every crystal of over 24 atoms, and those with Pr, Nd or a noble gas. Eleven electron barriers with those metals, seven of them Cr's, were then 0.77 eV off, or 0.43 without Cr on BN, which was 2.2 eV too low. Three more were stopped unfinished.", "properties": {"electron barrier": {"bar": "missed, with an error in a change of substrate of 0.63 eV, against a bar of 0.40 and 1.31 for predicting no change", "least_change_taken_as_resolved": "0.65 eV"}, "hole barrier": {"bar": "missed, with an error in a change of substrate of 0.80 eV, against a bar of 0.40 and 1.71 for predicting no change", "least_change_taken_as_resolved": "0.8 eV"}}, "failed": {"a barrier's change between two metals on one substrate": "an error of 0.44 eV, against a bar of 0.40 and 0.38 for predicting no change", "work of separation": "an error in a change of 1.04 J/m², against a bar of 0.45 and 0.54 for predicting no change"}}, "known_limit": "Against measurements of liquid metals on crystals with a gap, this method's works of separation did worse than predicting no change. They are those of ideal, clean faces, and can be many times the measured ones, above all on diamond, SiC and nitrides.", "warnings": ["Nothing tests how far the two crystals would react in time, or whether this interface could be grown. Other faces, endings or oxygen contents can give very different values."], "caution": "Some of these results are doubtful; see the notes after them.", "substrate": {"formula": "CsICl2", "space_group": "R-3m", "lattice_lengths_A": [6.236, 6.236, 12.248], "face": "(01-12)", "cells_in_the_ending": 1, "outer_planes_before_relaxing": "Cl, CsI at 1.7 Å", "on_the_relaxed_bare_face": "each element's outermost atom lies at a depth of 0.0 Å for Cl, 1.6 Å for I and 1.8 Å for Cs", "hse06_gap_eV": 3.21, "r2scan_rvv10_gap_without_spin_orbit_coupling_eV": 2.47, "spin_orbit_coupling_included": true, "bare_ionisation_energy_eV": 6.85, "bare_electron_affinity_eV": 3.65}, "film": {"formula": "Pd7Se2", "space_group": "P2_1/c", "lattice_lengths_A": [5.568, 5.364, 9.458], "face": "(100)", "cells_in_the_ending": 1, "outer_planes_before_relaxing": "Pd₂, Pd₂Se₂ at 1.0 Å, Pd₂ at 2.2 Å, Pd₂ at 2.6 Å", "on_the_relaxed_bare_face": "each element's outermost atom lies at a depth of 0.0 Å for Pd and 0.5 Å for Se", "note": "The lattice lengths are the unstrained crystal's, and the bare levels the strained film's.", "bare_work_function_eV": 4.85}, "fit": "2 cells of Pd₇Se₂(100) on 3 of CsICl₂(01-12), with [010] along [01-1-1], in 101.8 Å² and 168 atoms; the film is strained by +1.5% and −1.1% in the plane and −0.3% along its normal", "values": {"electron_barrier_eV": 2.58, "hole_barrier_eV": 0.63, "work_of_separation_J_per_m2": 1.02, "shortest_distance_across_A": 2.41, "interface_dipole_eV": -1.37}, "standard_errors": {}, "definitions": {"electron_barrier_eV": "The substrate's conduction edge less the Fermi level.", "hole_barrier_eV": "The Fermi level less the substrate's valence edge.", "work_of_separation_J_per_m2": "The energy to part the interface into two relaxed slabs, with the film still strained.", "shortest_distance_across_A": "The shortest distance between an atom of the substrate and one of the film.", "interface_dipole_eV": "How far joining raises the film's levels against the substrate's, from where a common vacuum level puts them."}, "search": ["the learned potential PET-MAD, with D3's dispersion, relaxed 30 placings of 3 pairs of endings, and has a work of separation of 1.07 J/m² for this one", "CsICl₂ ends, before relaxing and in one cell of its face, in Cl, CsI at 1.7 Å", "Pd₇Se₂ ends, before relaxing and in one cell of its face, in Pd₂, Pd₂Se₂ at 1.0 Å, Pd₂ at 2.2 Å, Pd₂ at 2.6 Å"], "other_endings": ["in the same DFT with Pd₇Se₂ ending in Pd₂, Pd₂ at 0.3 Å, Pd₂Se₂ at 1.4 Å, Pd₂ at 2.5 Å, which ranks 0.16 J/m² behind: electron barrier 1.67 eV, hole barrier 1.54 eV, dipole −0.39 eV and work of separation 0.79 J/m², with a bare work function of 4.93 eV for Pd₇Se₂ and Pd–Cl nearest across (its joined cell's furthest atom, of I, moved 2.21 Å; less sure, for a rearranged joined cell and the start of a reaction or of mixing)", "in the same DFT with Pd₇Se₂ ending in Pd₂Se₂, Pd₂ at 1.2 Å, Pd₂ at 1.6 Å, Pd₂ at 2.0 Å, which ranks 0.49 J/m² behind: electron barrier 1.33 eV, hole barrier 1.87 eV, dipole +0.01 eV and work of separation 0.45 J/m², with a bare work function of 4.99 eV for Pd₇Se₂ and Pd–Cl nearest across (its joined cell's furthest atom, of Cl, moved 0.50 Å)"], "bonding": "shortest distance across 2.41 Å (Pd–Cl, the film's atom first); contacts within 1.17 times their covalent radii and 0.7 Å of both atoms' shortest: Pd–Cl 6.9 per nm² at 2.41–2.58 Å, Pd–I 5.9 per nm² at 2.65–2.73 Å", "structure": {"cell_A": [[5.444, 0.0, 0.0], [0.0, 18.709, 0.0], [0.0, 0.0, 50.4]], "symbols": "Cl Cs I Cl Cl Cs I Cl Cl Cs I Cl Cl Cs I Cl Cl Cs I Cl Cl Cs I Cl Cl Cs I Cl Cl Cs I Cl Cl Cs I Cl Cl Cs I Cl Cl Cs I Cl Cl Cs I Cl Cl Cs I Cl Cl Cs I Cl Cl Cs I Cl Pd Pd Pd Pd Se Se Pd Pd Pd Pd Pd Pd Se Se Pd Pd Pd Pd Pd Pd Pd Pd Se Se Pd Pd Pd Pd Pd Pd Se Se Pd Pd Pd Pd Pd Pd Pd Pd Se Se Pd Pd Pd Pd Pd Pd Se Se Pd Pd Pd Pd Pd Pd Pd Pd Se Se Pd Pd Pd Pd Pd Pd Se Se Pd Pd Pd Pd Pd Pd Pd Pd Se Se Pd Pd Pd Pd Pd Pd Se Se Pd Pd Pd Pd Pd Pd Pd Pd Se Se Pd Pd Pd Pd Pd Pd Se Se Pd Pd Pd Pd", "substrate_atoms": 60, "positions_from_the_learned_potential_A": [[1.22, 3.11, 6.66], [2.05, 0.01, 8.49], [4.77, 3.12, 8.32], [2.85, 3.12, 10.07], [4.81, 0.01, 10.79], [0.17, 3.12, 12.49], [2.89, 0.0, 12.49], [0.98, 0.0, 14.17], [2.93, 3.12, 14.85], [3.74, 0.0, 16.54], [1.02, 3.12, 16.54], [4.55, 3.12, 18.23], [1.06, 0.0, 18.9], [1.87, 3.12, 20.59], [4.59, 0.0, 20.59], [2.64, 18.68, 22.24], [4.71, 3.08, 22.88], [5.28, 0.27, 24.39], [2.73, 3.47, 26.35], [2.29, 18.46, 26.91], [1.22, 9.35, 6.66], [2.05, 6.24, 8.49], [4.77, 9.36, 8.32], [2.85, 9.36, 10.07], [4.81, 6.24, 10.79], [0.17, 9.35, 12.49], [2.89, 6.24, 12.49], [0.98, 6.24, 14.17], [2.93, 9.35, 14.85], [3.74, 6.24, 16.54], [1.02, 9.35, 16.54], [4.55, 9.35, 18.23], [1.06, 6.24, 18.9], [1.87, 9.35, 20.59], [4.59, 6.24, 20.59], [2.68, 6.3, 22.29], [4.97, 9.31, 23.11], [0.01, 5.89, 24.4], [4.78, 9.16, 25.97], [2.53, 7.06, 27.4], [1.22, 15.59, 6.66], [2.05, 12.48, 8.49], [4.77, 15.59, 8.32], [2.85, 15.59, 10.07], [4.81, 12.48, 10.79], [0.17, 15.59, 12.49], [2.89, 12.47, 12.49], [0.98, 12.47, 14.17], [2.93, 15.59, 14.85], [3.74, 12.47, 16.54], [1.02, 15.59, 16.54], [4.55, 15.59, 18.23], [1.06, 12.47, 18.9], [1.87, 15.59, 20.59], [4.59, 12.47, 20.59], [2.68, 12.46, 22.28], [4.9, 15.66, 23.04], [0.04, 12.5, 24.3], [5.05, 15.63, 26.12], [2.64, 12.4, 26.88], [3.21, 5.38, 43.74], [1.9, 10.06, 43.74], [0.59, 14.03, 43.05], [4.53, 9.35, 43.05], [2.71, 7.74, 43.24], [2.4, 12.41, 43.24], [0.38, 11.52, 41.92], [4.74, 6.85, 41.92], [1.21, 8.78, 41.44], [3.9, 13.45, 41.44], [2.04, 6.15, 41.21], [3.08, 10.82, 41.22], [5.12, 10.07, 40.06], [5.44, 5.4, 40.06], [1.65, 12.9, 39.92], [3.47, 8.22, 39.92], [4.5, 12.25, 38.93], [0.62, 7.57, 38.93], [3.38, 5.62, 38.65], [1.74, 10.29, 38.65], [0.78, 5.01, 37.65], [4.34, 9.69, 37.65], [2.68, 7.85, 37.58], [2.44, 12.52, 37.58], [0.34, 11.79, 36.46], [4.78, 7.12, 36.46], [1.2, 9.12, 36.04], [3.92, 13.8, 36.05], [2.06, 6.45, 35.62], [3.07, 11.13, 35.62], [5.16, 10.39, 34.51], [5.4, 5.72, 34.51], [1.62, 13.23, 34.43], [3.5, 8.55, 34.43], [4.46, 12.63, 33.44], [0.66, 7.95, 33.44], [3.36, 5.99, 33.19], [1.78, 10.56, 33.21], [0.82, 5.41, 32.11], [4.34, 10.01, 32.15], [2.72, 8.1, 31.99], [2.39, 12.67, 32.07], [0.33, 12.1, 30.96], [4.78, 7.51, 30.8], [1.26, 9.49, 30.63], [3.86, 14.03, 30.76], [2.06, 6.83, 30.0], [3.17, 11.38, 30.05], [5.31, 10.73, 28.93], [5.4, 5.78, 29.09], [1.59, 13.46, 28.85], [3.71, 8.96, 28.47], [4.2, 13.86, 27.97], [1.04, 8.89, 28.0], [3.21, 14.73, 43.74], [1.9, 0.7, 43.74], [0.59, 4.68, 43.05], [4.53, 18.7, 43.05], [2.71, 17.09, 43.24], [2.4, 3.06, 43.24], [0.38, 2.17, 41.92], [4.74, 16.2, 41.92], [1.21, 18.13, 41.44], [3.9, 4.1, 41.44], [2.04, 15.5, 41.21], [3.08, 1.47, 41.22], [5.12, 0.72, 40.06], [5.44, 14.75, 40.06], [1.65, 3.54, 39.92], [3.47, 17.57, 39.92], [4.5, 2.9, 38.93], [0.62, 16.93, 38.93], [3.38, 14.97, 38.65], [1.74, 0.94, 38.65], [0.78, 14.37, 37.65], [4.34, 0.34, 37.65], [2.68, 17.2, 37.58], [2.44, 3.17, 37.58], [0.34, 2.44, 36.46], [4.78, 16.47, 36.46], [1.2, 18.48, 36.04], [3.92, 4.45, 36.05], [2.06, 15.81, 35.62], [3.07, 1.78, 35.62], [5.16, 1.04, 34.51], [5.4, 15.07, 34.51], [1.62, 3.88, 34.43], [3.5, 17.91, 34.43], [4.46, 3.27, 33.44], [0.66, 17.3, 33.44], [3.35, 15.39, 33.17], [1.78, 1.25, 33.09], [0.8, 14.68, 32.18], [4.46, 0.69, 32.14], [2.67, 17.64, 32.04], [2.36, 3.45, 32.06], [0.36, 2.78, 30.79], [4.79, 16.84, 31.0], [1.2, 0.04, 30.38], [3.86, 4.79, 30.71], [2.21, 16.05, 30.24], [3.1, 2.0, 30.17], [5.14, 1.28, 28.91], [0.08, 15.19, 29.38], [1.77, 4.19, 28.78], [3.6, 18.14, 28.92], [4.56, 3.58, 28.27], [0.71, 17.06, 28.11]], "relaxed_positions_A": [[1.22, 3.11, 6.66], [2.05, 0.01, 8.49], [4.77, 3.12, 8.32], [2.85, 3.12, 10.07], [4.81, 0.01, 10.79], [0.17, 3.12, 12.49], [2.89, 0.0, 12.49], [0.98, 0.0, 14.17], [2.93, 3.12, 14.85], [3.74, 0.0, 16.54], [1.02, 3.12, 16.54], [4.55, 3.12, 18.23], [1.06, 0.0, 18.9], [1.87, 3.12, 20.59], [4.59, 0.0, 20.59], [2.64, 18.68, 22.26], [4.7, 3.16, 22.93], [5.31, 0.36, 24.36], [2.58, 3.5, 26.43], [2.33, 18.5, 26.85], [1.22, 9.35, 6.66], [2.05, 6.24, 8.49], [4.77, 9.36, 8.32], [2.85, 9.36, 10.07], [4.81, 6.24, 10.79], [0.17, 9.35, 12.49], [2.89, 6.24, 12.49], [0.98, 6.24, 14.17], [2.93, 9.35, 14.85], [3.74, 6.24, 16.54], [1.02, 9.35, 16.54], [4.55, 9.35, 18.23], [1.06, 6.24, 18.9], [1.87, 9.35, 20.59], [4.59, 6.24, 20.59], [2.69, 6.32, 22.31], [5.06, 9.28, 23.18], [0.03, 5.92, 24.39], [4.62, 9.23, 25.99], [2.53, 7.11, 27.51], [1.22, 15.59, 6.66], [2.05, 12.48, 8.49], [4.77, 15.59, 8.32], [2.85, 15.59, 10.07], [4.81, 12.48, 10.79], [0.17, 15.59, 12.49], [2.89, 12.47, 12.49], [0.98, 12.47, 14.17], [2.93, 15.59, 14.85], [3.74, 12.47, 16.54], [1.02, 15.59, 16.54], [4.55, 15.59, 18.23], [1.06, 12.47, 18.9], [1.87, 15.59, 20.59], [4.59, 12.47, 20.59], [2.68, 12.44, 22.3], [4.86, 15.66, 23.06], [0.04, 12.5, 24.3], [5.05, 15.74, 26.02], [2.58, 12.45, 26.84], [3.22, 5.29, 43.73], [1.91, 9.97, 43.73], [0.59, 13.95, 43.04], [4.54, 9.26, 43.05], [2.72, 7.65, 43.23], [2.41, 12.33, 43.23], [0.39, 11.44, 41.91], [4.74, 6.76, 41.91], [1.22, 8.69, 41.43], [3.91, 13.37, 41.43], [2.04, 6.06, 41.2], [3.09, 10.74, 41.21], [5.13, 9.99, 40.05], [5.45, 5.31, 40.05], [1.66, 12.81, 39.91], [3.47, 8.13, 39.91], [4.5, 12.17, 38.92], [0.63, 7.49, 38.92], [3.39, 5.53, 38.64], [1.74, 10.2, 38.64], [0.79, 4.93, 37.64], [4.35, 9.6, 37.64], [2.69, 7.77, 37.57], [2.44, 12.44, 37.57], [0.35, 11.71, 36.45], [4.78, 7.03, 36.45], [1.21, 9.04, 36.03], [3.93, 13.72, 36.04], [2.06, 6.37, 35.61], [3.07, 11.05, 35.61], [5.17, 10.31, 34.5], [5.41, 5.63, 34.5], [1.63, 13.15, 34.43], [3.51, 8.47, 34.42], [4.47, 12.54, 33.43], [0.67, 7.86, 33.43], [3.4, 5.98, 33.12], [1.75, 10.54, 33.15], [0.84, 5.37, 32.09], [4.36, 9.93, 32.13], [2.68, 8.11, 31.98], [2.43, 12.69, 32.05], [0.34, 12.06, 31.0], [4.76, 7.44, 30.78], [1.24, 9.43, 30.52], [3.9, 14.0, 30.67], [2.06, 6.74, 30.02], [3.15, 11.34, 30.1], [5.3, 10.84, 28.91], [5.38, 5.77, 29.02], [1.56, 13.4, 28.89], [3.72, 8.99, 28.56], [4.11, 14.02, 27.85], [1.06, 9.05, 27.84], [3.22, 14.65, 43.73], [1.91, 0.62, 43.73], [0.59, 4.59, 43.04], [4.54, 18.62, 43.05], [2.72, 17.01, 43.23], [2.41, 2.97, 43.23], [0.39, 2.08, 41.91], [4.74, 16.12, 41.91], [1.22, 18.05, 41.43], [3.91, 4.02, 41.43], [2.04, 15.42, 41.2], [3.09, 1.39, 41.21], [5.13, 0.64, 40.05], [5.45, 14.67, 40.05], [1.66, 3.46, 39.91], [3.47, 17.49, 39.91], [4.5, 2.82, 38.92], [0.63, 16.84, 38.92], [3.39, 14.89, 38.64], [1.74, 0.85, 38.64], [0.79, 14.28, 37.64], [4.35, 0.25, 37.64], [2.69, 17.12, 37.57], [2.44, 3.09, 37.57], [0.35, 2.35, 36.45], [4.78, 16.39, 36.45], [1.21, 18.39, 36.03], [3.93, 4.36, 36.04], [2.06, 15.72, 35.61], [3.07, 1.69, 35.61], [5.17, 0.96, 34.5], [5.41, 14.99, 34.5], [1.63, 3.79, 34.43], [3.51, 17.82, 34.42], [4.47, 3.19, 33.43], [0.67, 17.21, 33.43], [3.4, 15.34, 33.12], [1.75, 1.23, 33.08], [0.82, 14.64, 32.18], [4.41, 0.67, 32.13], [2.67, 17.58, 32.01], [2.39, 3.44, 32.04], [0.38, 2.71, 30.82], [4.79, 16.83, 30.96], [1.22, 0.02, 30.39], [3.92, 4.71, 30.64], [2.19, 15.98, 30.19], [3.11, 1.95, 30.11], [5.15, 1.22, 28.89], [0.06, 15.22, 29.27], [1.75, 4.13, 28.91], [3.57, 18.09, 28.89], [4.6, 3.53, 28.16], [0.75, 17.12, 28.06]], "largest_force_eV_per_A": 0.048}, "notes_on_the_results": {"warnings": ["The joined cell has rearranged, moving an atom of Cl in CsICl₂ by 3.7 Å, and another search could end elsewhere.", "The crystals have begun to react or mix, and the values include that. These atoms have lost at least half of their shortest bonds to their own crystal, and are bonded to the other: 3 I of CsICl₂ (from Cl to Pd) and 3 Cl of CsICl₂ (from I to Pd)."]}, "run_times": ["structure search with the learned potential PET-MAD and D3 (168 atoms): 401 s on 16 vCPUs (AMD EPYC).", "r²SCAN+rVV10 potentials and edges of a bulk crystal in our DFT code (4 atoms): 6 s on 16 vCPUs (Intel Xeon).", "HSE06 band edges of a bulk crystal in our DFT code (4 atoms): 6 s on 16 vCPUs (AMD EPYC).", "r²SCAN+rVV10 relaxation of a slab in our DFT code, 7 runs (60 to 168 atoms): 192 to 3,182 s each on 16 vCPUs (Intel Xeon).", "r²SCAN+rVV10 single point of a slab in our DFT code, 3 runs (168 atoms): 254 to 599 s each on 60 vCPUs (Intel Xeon).", "r²SCAN+rVV10 single point of a slab in our DFT code, 4 runs (60 to 108 atoms): 56 to 398 s each on 16 vCPUs (Intel Xeon)."]}